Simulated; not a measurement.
{"material": "P2₁/m ZrTe₃(001) on P6₃/mmc InSe(0001)", "family": "metals on semiconductors and insulators", "design": {"substrate": "InSe", "film": "ZrTe3", "fit": 1}, "method": "One abrupt interface between two stoichiometric slabs in vacuum, at 0 K, with the film strained to the substrate. Indices are on the axes of each space group's standard setting. Each crystal was relaxed beforehand in r²SCAN+rVV10 in VASP. The learned potential PET-MAD ranked its faces and endings, and with D3 chose the arrangement, and but for magnetic metals and some other magnets set the film's thinning and inner displacements and each slab's far face, which DFT holds as they are. r²SCAN+rVV10 in our DFT code (PAW, 480 eV, dipole correction) relaxed up to 6 Å on each side of the interface, and the same atoms of each slab alone, for up to three pairs of endings. The values are those of the pair with the highest work of separation less the cost of its two cuts, which is the potential's less what the bare slabs gain in DFT. Band edges are those of the unstrained bulk crystals in HSE06, plus any spin–orbit shift from r²SCAN in VASP, lined up by the atoms' potentials in each slab's middle, and followed to the interface along any field there.", "check_against_measurements": {"summary": "The barriers were compared with published measurements on 249 pairs, whatever face was measured and with a pair's two barriers related by its measured gap, and were 0.45 eV off for electrons and 0.53 for holes (root mean square), with the largest misses on wide gaps. Their differences between two substrates under one metal beat predicting none, though for electrons only narrowly without the gaps of over 5 eV, but those between two metals on one substrate didn't: they were 0.44 eV off against 0.38, though 70% of those measured at 0.2 eV or more had the right sign. The works were compared with those of 62 pairs, mostly from liquid drops on ceramics or glass and then raised by 28% (the median by which the solid metals' calculated surface energies exceed their liquids' measured surface tensions), and were 0.76 J/m² too high on average, most of all on nitrides, SiC and diamond, and their differences were worse than predicting none (1.04 against 0.54 J/m²). The dipole is unchecked. Where two metals' barriers were calculated to differ by 0.65 eV or more, the measured difference was typically a third of that, so a ranking of metals is the calculation's, and may not hold in real contacts. The 25 electron barriers that were calculated at 0.6 eV or less, with 1.5 eV or more for holes, were 0.5 eV too low on average. About a fifth of the library was added after this comparison: most of its magnets, ordered alloys and semimetals, every crystal of over 24 atoms, and those with Pr, Nd or a noble gas. Eleven electron barriers with those metals, seven of them Cr's, were then 0.77 eV off, or 0.43 without Cr on BN, which was 2.2 eV too low. Three more were stopped unfinished.", "properties": {"electron barrier": {"bar": "missed, with an error in a change of substrate of 0.63 eV, against a bar of 0.40 and 1.31 for predicting no change", "least_change_taken_as_resolved": "0.65 eV"}, "hole barrier": {"bar": "missed, with an error in a change of substrate of 0.80 eV, against a bar of 0.40 and 1.71 for predicting no change", "least_change_taken_as_resolved": "0.8 eV"}}, "failed": {"a barrier's change between two metals on one substrate": "an error of 0.44 eV, against a bar of 0.40 and 0.38 for predicting no change", "work of separation": "an error in a change of 1.04 J/m², against a bar of 0.45 and 0.54 for predicting no change"}}, "known_limit": "Against measurements of liquid metals on crystals with a gap, this method's works of separation did worse than predicting no change. They are those of ideal, clean faces, and can be many times the measured ones, above all on diamond, SiC and nitrides.", "warnings": ["Nothing tests how far the two crystals would react in time, or whether this interface could be grown. Other faces, endings or oxygen contents can give very different values."], "substrate": {"formula": "InSe", "space_group": "P6_3/mmc", "lattice_lengths_A": [4.026, 4.026, 16.911], "face": "(0001)", "cells_in_the_ending": 1, "outer_planes_before_relaxing": "Se, In at 1.3 Å", "on_the_relaxed_bare_face": "each element's outermost atom lies at a depth of 0.0 Å for Se and 1.3 Å for In", "hse06_gap_eV": 1.12, "r2scan_rvv10_gap_without_spin_orbit_coupling_eV": 0.81, "spin_orbit_coupling_included": true, "bare_ionisation_energy_eV": 5.69, "bare_electron_affinity_eV": 4.57}, "film": {"formula": "ZrTe3", "space_group": "P2_1/m", "lattice_lengths_A": [5.916, 3.972, 10.22], "face": "(001)", "cells_in_the_ending": 1, "outer_planes_before_relaxing": "Te₂, Zr at 1.7 Å, Te at 2.9 Å", "on_the_relaxed_bare_face": "each element's outermost atom lies at a depth of 0.0 Å for Te and 1.7 Å for Zr", "note": "The lattice lengths are the unstrained crystal's, and the bare levels the strained film's.", "bare_work_function_eV": 5.14}, "fit": "6 cells of ZrTe₃(001) on 10 of InSe(0001), with [1-10] along [1-100], in 140.3 Å² and 216 atoms; the film is strained by +2.9% and −3.3% in the plane and −0.2% along its normal", "values": {"electron_barrier_eV": 0.61, "hole_barrier_eV": 0.51, "work_of_separation_J_per_m2": 0.25, "shortest_distance_across_A": 3.69, "interface_dipole_eV": -0.04}, "standard_errors": {}, "definitions": {"electron_barrier_eV": "The substrate's conduction edge less the Fermi level.", "hole_barrier_eV": "The Fermi level less the substrate's valence edge.", "work_of_separation_J_per_m2": "The energy to part the interface into two relaxed slabs, with the film still strained.", "shortest_distance_across_A": "The shortest distance between an atom of the substrate and one of the film.", "interface_dipole_eV": "How far joining raises the film's levels against the substrate's, from where a common vacuum level puts them."}, "search": ["the learned potential PET-MAD, with D3's dispersion, relaxed 32 placings, and has a work of separation of 0.23 J/m² for this one", "InSe ends, before relaxing and in one cell of its face, in Se, In at 1.3 Å", "ZrTe₃ ends, before relaxing and in one cell of its face, in Te₂, Zr at 1.7 Å, Te at 2.9 Å"], "other_endings": [], "bonding": "shortest distance across 3.69 Å (Te–Se, the film's atom first); contacts within 1.17 times their covalent radii and 0.7 Å of both atoms' shortest: none", "structure": {"cell_A": [[0.0, 6.973, 0.0], [-20.128, 0.0, 0.0], [0.0, 0.0, 56.0]], "symbols": "Se In In Se Se In In Se Se In In Se Se In In Se Se In In Se Se In In Se Se In In Se Se In In Se Se In In Se Se In In Se Se In In Se Se In In Se Se In In Se Se In In Se Se In In Se Se In In Se Se In In Se Se In In Se Se In In Se Se In In Se Se In In Se Se In In Se Se In In Se Se In In Se Se In In Se Se In In Se Se In In Se Se In In Se Se In In Se Se In In Se Te Te Zr Te Te Zr Te Te Te Te Zr Te Te Zr Te Te Te Te Zr Te Te Zr Te Te Te Te Zr Te Te Zr Te Te Te Te Zr Te Te Zr Te Te Te Te Zr Te Te Zr Te Te Te Te Zr Te Te Zr Te Te Te Te Zr Te Te Zr Te Te Te Te Zr Te Te Zr Te Te Te Te Zr Te Te Zr Te Te Te Te Zr Te Te Zr Te Te Te Te Zr Te Te Zr Te Te", "substrate_atoms": 120, "positions_from_the_learned_potential_A": [[-16.1, 2.33, 6.69], [-14.08, 1.17, 7.96], [-14.09, 1.16, 10.76], [-16.1, 2.32, 12.03], [-14.09, 1.16, 15.15], [-16.1, 2.32, 16.42], [-16.1, 2.32, 19.21], [-14.09, 1.16, 20.48], [-16.1, 2.32, 23.61], [-14.09, 1.16, 24.88], [-14.09, 1.18, 27.68], [-16.09, 2.34, 28.96], [-18.11, 5.82, 6.69], [-16.1, 4.66, 7.96], [-16.1, 4.65, 10.76], [-18.12, 5.81, 12.03], [-16.1, 4.65, 15.15], [-18.12, 5.81, 16.42], [-18.12, 5.81, 19.21], [-16.1, 4.65, 20.48], [-18.12, 5.81, 23.61], [-16.1, 4.65, 24.89], [-16.1, 4.67, 27.69], [-18.11, 5.81, 28.98], [-12.07, 2.33, 6.69], [-10.06, 1.17, 7.96], [-10.06, 1.16, 10.76], [-12.08, 2.32, 12.03], [-10.06, 1.16, 15.15], [-12.08, 2.32, 16.42], [-12.08, 2.32, 19.21], [-10.06, 1.16, 20.48], [-12.08, 2.32, 23.61], [-10.06, 1.16, 24.87], [-10.07, 1.17, 27.64], [-12.06, 2.35, 28.93], [-14.08, 5.82, 6.69], [-12.07, 4.66, 7.96], [-12.08, 4.65, 10.76], [-14.09, 5.81, 12.03], [-12.08, 4.65, 15.15], [-14.09, 5.81, 16.42], [-14.09, 5.81, 19.21], [-12.08, 4.65, 20.48], [-14.09, 5.81, 23.61], [-12.08, 4.65, 24.87], [-12.08, 4.67, 27.66], [-14.07, 5.83, 28.94], [-8.04, 2.33, 6.69], [-6.03, 1.17, 7.96], [-6.04, 1.16, 10.76], [-8.05, 2.32, 12.03], [-6.04, 1.16, 15.15], [-8.05, 2.32, 16.42], [-8.05, 2.32, 19.21], [-6.04, 1.16, 20.48], [-8.05, 2.32, 23.61], [-6.04, 1.16, 24.87], [-6.04, 1.13, 27.64], [-8.05, 2.32, 28.89], [-10.06, 5.82, 6.69], [-8.05, 4.66, 7.96], [-8.05, 4.65, 10.76], [-10.06, 5.81, 12.03], [-8.05, 4.65, 15.15], [-10.06, 5.81, 16.42], [-10.06, 5.81, 19.21], [-8.05, 4.65, 20.48], [-10.06, 5.81, 23.61], [-8.05, 4.65, 24.86], [-8.06, 4.64, 27.63], [-10.05, 5.82, 28.9], [-4.02, 2.33, 6.69], [-2.01, 1.17, 7.96], [-2.01, 1.16, 10.76], [-4.03, 2.32, 12.03], [-2.01, 1.16, 15.15], [-4.03, 2.32, 16.42], [-4.03, 2.32, 19.21], [-2.01, 1.16, 20.48], [-4.03, 2.32, 23.61], [-2.01, 1.16, 24.89], [-2.02, 1.13, 27.69], [-4.05, 2.28, 28.94], [-6.03, 5.82, 6.69], [-4.02, 4.66, 7.96], [-4.03, 4.65, 10.76], [-6.04, 5.81, 12.03], [-4.03, 4.65, 15.15], [-6.04, 5.81, 16.42], [-6.04, 5.81, 19.21], [-4.03, 4.65, 20.48], [-6.04, 5.81, 23.61], [-4.02, 4.65, 24.88], [-4.04, 4.61, 27.67], [-6.06, 5.79, 28.92], [-20.12, 2.33, 6.69], [-18.11, 1.17, 7.96], [-18.12, 1.16, 10.76], [0.0, 2.32, 12.03], [-18.12, 1.16, 15.15], [0.0, 2.32, 16.42], [0.0, 2.32, 19.21], [-18.12, 1.16, 20.48], [0.0, 2.32, 23.61], [-18.12, 1.16, 24.89], [-18.12, 1.16, 27.71], [-0.02, 2.3, 28.97], [-2.01, 5.82, 6.69], [-20.12, 4.66, 7.96], [0.0, 4.65, 10.76], [-2.01, 5.81, 12.03], [0.0, 4.65, 15.15], [-2.01, 5.81, 16.42], [-2.01, 5.81, 19.21], [0.0, 4.65, 20.48], [-2.01, 5.81, 23.61], [-20.13, 4.65, 24.89], [-0.0, 4.63, 27.7], [-2.04, 5.78, 28.96], [-9.4, 0.9, 49.31], [-7.81, 5.58, 49.22], [-10.3, 5.58, 47.62], [-8.62, 3.25, 46.42], [-8.62, 6.75, 45.43], [-6.94, 4.42, 44.24], [-9.43, 4.42, 42.61], [-11.21, 6.79, 42.52], [-8.63, 6.77, 39.24], [-7.03, 4.51, 39.15], [-9.52, 4.5, 37.52], [-11.2, 6.82, 36.33], [-7.84, 5.66, 35.34], [-9.52, 1.02, 34.14], [-8.64, 3.33, 32.51], [-10.41, 5.66, 32.56], [-12.76, 5.54, 49.31], [-11.16, 3.26, 49.22], [-13.65, 3.26, 47.62], [-11.97, 0.93, 46.42], [-11.98, 4.42, 45.43], [-10.3, 2.1, 44.24], [-12.78, 2.09, 42.61], [-14.56, 4.46, 42.52], [-11.98, 4.45, 39.24], [-10.38, 2.19, 39.15], [-12.87, 2.18, 37.52], [-14.56, 4.49, 36.34], [-11.2, 3.33, 35.34], [-12.89, 5.65, 34.15], [-12.01, 0.97, 32.5], [-13.77, 3.35, 32.45], [-19.47, 0.9, 49.31], [-17.87, 5.58, 49.22], [-0.23, 5.58, 47.62], [-18.68, 3.25, 46.42], [-18.69, 6.75, 45.43], [-17.01, 4.42, 44.24], [-19.49, 4.42, 42.61], [-1.15, 6.79, 42.52], [-18.69, 6.77, 39.24], [-17.09, 4.51, 39.15], [-19.58, 4.5, 37.52], [-1.12, 6.83, 36.34], [-17.91, 5.66, 35.34], [-19.59, 1.02, 34.13], [-18.69, 3.33, 32.48], [-0.33, 5.69, 32.48], [-16.11, 3.22, 49.31], [-14.52, 0.93, 49.22], [-17.01, 0.93, 47.62], [-15.33, 5.57, 46.42], [-15.33, 2.1, 45.43], [-13.65, 6.74, 44.24], [-16.14, 6.74, 42.61], [-17.92, 2.14, 42.52], [-15.34, 2.12, 39.24], [-13.74, 6.83, 39.15], [-16.23, 6.82, 37.52], [-17.91, 2.17, 36.33], [-14.56, 1.01, 35.34], [-16.23, 3.33, 34.14], [-15.37, 5.63, 32.51], [-17.13, 1.02, 32.47], [-2.69, 5.54, 49.31], [-1.1, 3.26, 49.22], [-3.59, 3.26, 47.62], [-1.91, 0.93, 46.42], [-1.92, 4.42, 45.43], [-0.23, 2.1, 44.24], [-2.72, 2.09, 42.61], [-4.5, 4.46, 42.52], [-1.92, 4.45, 39.24], [-0.32, 2.19, 39.15], [-2.81, 2.18, 37.52], [-4.48, 4.5, 36.34], [-1.13, 3.34, 35.34], [-2.79, 5.68, 34.15], [-1.92, 1.0, 32.46], [-3.67, 3.38, 32.51], [-6.05, 3.22, 49.31], [-4.45, 0.93, 49.22], [-6.94, 0.93, 47.62], [-5.26, 5.57, 46.42], [-5.27, 2.1, 45.43], [-3.59, 6.74, 44.24], [-6.07, 6.74, 42.61], [-7.86, 2.14, 42.52], [-5.27, 2.12, 39.24], [-3.67, 6.83, 39.15], [-6.16, 6.82, 37.52], [-7.84, 2.17, 36.33], [-4.49, 1.02, 35.34], [-6.16, 3.34, 34.14], [-5.27, 5.66, 32.55], [-7.04, 1.04, 32.47]], "relaxed_positions_A": [[-16.1, 2.33, 6.69], [-14.08, 1.17, 7.96], [-14.09, 1.16, 10.76], [-16.1, 2.32, 12.03], [-14.09, 1.16, 15.15], [-16.1, 2.32, 16.42], [-16.1, 2.32, 19.21], [-14.09, 1.16, 20.48], [-16.1, 2.32, 23.61], [-14.09, 1.16, 24.88], [-14.09, 1.18, 27.67], [-16.1, 2.34, 28.95], [-18.11, 5.82, 6.69], [-16.1, 4.66, 7.96], [-16.1, 4.65, 10.76], [-18.12, 5.81, 12.03], [-16.1, 4.65, 15.15], [-18.12, 5.81, 16.42], [-18.12, 5.81, 19.21], [-16.1, 4.65, 20.48], [-18.12, 5.81, 23.61], [-16.1, 4.65, 24.88], [-16.1, 4.67, 27.68], [-18.11, 5.81, 28.97], [-12.07, 2.33, 6.69], [-10.06, 1.17, 7.96], [-10.06, 1.16, 10.76], [-12.08, 2.32, 12.03], [-10.06, 1.16, 15.15], [-12.08, 2.32, 16.42], [-12.08, 2.32, 19.21], [-10.06, 1.16, 20.48], [-12.08, 2.32, 23.61], [-10.07, 1.16, 24.86], [-10.07, 1.17, 27.64], [-12.07, 2.35, 28.92], [-14.08, 5.82, 6.69], [-12.07, 4.66, 7.96], [-12.08, 4.65, 10.76], [-14.09, 5.81, 12.03], [-12.08, 4.65, 15.15], [-14.09, 5.81, 16.42], [-14.09, 5.81, 19.21], [-12.08, 4.65, 20.48], [-14.09, 5.81, 23.61], [-12.08, 4.65, 24.87], [-12.08, 4.67, 27.64], [-14.07, 5.83, 28.93], [-8.04, 2.33, 6.69], [-6.03, 1.17, 7.96], [-6.04, 1.16, 10.76], [-8.05, 2.32, 12.03], [-6.04, 1.16, 15.15], [-8.05, 2.32, 16.42], [-8.05, 2.32, 19.21], [-6.04, 1.16, 20.48], [-8.05, 2.32, 23.61], [-6.04, 1.16, 24.86], [-6.04, 1.14, 27.63], [-8.05, 2.32, 28.88], [-10.06, 5.82, 6.69], [-8.05, 4.66, 7.96], [-8.05, 4.65, 10.76], [-10.06, 5.81, 12.03], [-8.05, 4.65, 15.15], [-10.06, 5.81, 16.42], [-10.06, 5.81, 19.21], [-8.05, 4.65, 20.48], [-10.06, 5.81, 23.61], [-8.05, 4.65, 24.86], [-8.06, 4.64, 27.63], [-10.05, 5.82, 28.89], [-4.02, 2.33, 6.69], [-2.01, 1.17, 7.96], [-2.01, 1.16, 10.76], [-4.03, 2.32, 12.03], [-2.01, 1.16, 15.15], [-4.03, 2.32, 16.42], [-4.03, 2.32, 19.21], [-2.01, 1.16, 20.48], [-4.03, 2.32, 23.61], [-2.01, 1.16, 24.88], [-2.01, 1.14, 27.67], [-4.04, 2.29, 28.92], [-6.03, 5.82, 6.69], [-4.02, 4.66, 7.96], [-4.03, 4.65, 10.76], [-6.04, 5.81, 12.03], [-4.03, 4.65, 15.15], [-6.04, 5.81, 16.42], [-6.04, 5.81, 19.21], [-4.03, 4.65, 20.48], [-6.04, 5.81, 23.61], [-4.03, 4.65, 24.88], [-4.03, 4.62, 27.66], [-6.06, 5.79, 28.91], [-20.12, 2.33, 6.69], [-18.11, 1.17, 7.96], [-18.12, 1.16, 10.76], [0.0, 2.32, 12.03], [-18.12, 1.16, 15.15], [0.0, 2.32, 16.42], [0.0, 2.32, 19.21], [-18.12, 1.16, 20.48], [0.0, 2.32, 23.61], [-18.12, 1.16, 24.89], [-18.11, 1.16, 27.69], [-0.01, 2.31, 28.96], [-2.01, 5.82, 6.69], [-20.12, 4.66, 7.96], [0.0, 4.65, 10.76], [-2.01, 5.81, 12.03], [0.0, 4.65, 15.15], [-2.01, 5.81, 16.42], [-2.01, 5.81, 19.21], [0.0, 4.65, 20.48], [-2.01, 5.81, 23.61], [-20.13, 4.65, 24.89], [0.0, 4.64, 27.69], [-2.03, 5.78, 28.94], [-9.4, 0.9, 49.33], [-7.81, 5.58, 49.24], [-10.3, 5.58, 47.64], [-8.61, 3.25, 46.44], [-8.62, 6.75, 45.44], [-6.94, 4.42, 44.25], [-9.42, 4.42, 42.63], [-11.21, 6.79, 42.53], [-8.63, 6.77, 39.26], [-7.03, 4.51, 39.16], [-9.52, 4.5, 37.54], [-11.2, 6.82, 36.36], [-7.84, 5.67, 35.34], [-9.52, 1.02, 34.16], [-8.63, 3.33, 32.49], [-10.42, 5.67, 32.56], [-12.76, 5.55, 49.33], [-11.16, 3.26, 49.24], [-13.65, 3.26, 47.64], [-11.97, 0.93, 46.44], [-11.98, 4.42, 45.44], [-10.3, 2.1, 44.25], [-12.78, 2.1, 42.63], [-14.56, 4.47, 42.53], [-11.98, 4.45, 39.26], [-10.38, 2.19, 39.16], [-12.87, 2.18, 37.54], [-14.56, 4.49, 36.36], [-11.2, 3.33, 35.34], [-12.89, 5.65, 34.17], [-12.0, 0.98, 32.49], [-13.77, 3.36, 32.45], [-19.47, 0.9, 49.33], [-17.87, 5.58, 49.24], [-0.23, 5.58, 47.64], [-18.68, 3.25, 46.44], [-18.69, 6.75, 45.44], [-17.01, 4.42, 44.25], [-19.49, 4.42, 42.63], [-1.14, 6.79, 42.53], [-18.69, 6.77, 39.26], [-17.09, 4.51, 39.16], [-19.58, 4.5, 37.54], [-1.12, 6.83, 36.36], [-17.91, 5.66, 35.34], [-19.58, 1.02, 34.15], [-18.68, 3.33, 32.47], [-0.34, 5.68, 32.49], [-16.11, 3.22, 49.33], [-14.52, 0.93, 49.24], [-17.01, 0.94, 47.64], [-15.32, 5.58, 46.44], [-15.33, 2.1, 45.44], [-13.65, 6.75, 44.25], [-16.13, 6.74, 42.63], [-17.92, 2.14, 42.53], [-15.33, 2.13, 39.26], [-13.74, 6.84, 39.16], [-16.23, 6.83, 37.54], [-17.91, 2.17, 36.35], [-14.55, 1.01, 35.34], [-16.23, 3.32, 34.15], [-15.36, 5.64, 32.52], [-17.13, 1.02, 32.46], [-2.69, 5.55, 49.33], [-1.1, 3.26, 49.24], [-3.59, 3.26, 47.64], [-1.91, 0.93, 46.44], [-1.91, 4.42, 45.44], [-0.23, 2.1, 44.25], [-2.71, 2.1, 42.63], [-4.5, 4.47, 42.53], [-1.92, 4.45, 39.26], [-0.32, 2.19, 39.16], [-2.81, 2.18, 37.54], [-4.48, 4.5, 36.37], [-1.13, 3.34, 35.34], [-2.8, 5.67, 34.17], [-1.92, 1.0, 32.45], [-3.67, 3.38, 32.51], [-6.05, 3.22, 49.33], [-4.45, 0.93, 49.24], [-6.94, 0.94, 47.64], [-5.26, 5.58, 46.44], [-5.27, 2.1, 45.44], [-3.59, 6.75, 44.25], [-6.07, 6.74, 42.63], [-7.85, 2.14, 42.53], [-5.27, 2.13, 39.26], [-3.67, 6.84, 39.16], [-6.16, 6.83, 37.54], [-7.84, 2.17, 36.36], [-4.48, 1.02, 35.34], [-6.16, 3.34, 34.16], [-5.27, 5.66, 32.55], [-7.05, 1.03, 32.46]], "largest_force_eV_per_A": 0.021}, "run_times": ["structure search with the learned potential PET-MAD and D3 (216 atoms): 166 s on 16 vCPUs (AMD EPYC).", "r²SCAN+rVV10 potentials and edges of a bulk crystal in our DFT code (8 atoms): 8 s on 16 vCPUs (Intel Xeon).", "HSE06 band edges of a bulk crystal in our DFT code (8 atoms): 14 s on 16 vCPUs (Intel Xeon).", "r²SCAN+rVV10 relaxation of a slab in our DFT code, 3 runs (96 to 216 atoms): 164 to 1,017 s each on 16 vCPUs (Intel Xeon).", "r²SCAN+rVV10 single point of a slab in our DFT code (216 atoms): 448 s on 60 vCPUs (Intel Xeon).", "r²SCAN+rVV10 single point of a slab in our DFT code, 2 runs (96 to 120 atoms): 274 to 372 s each on 16 vCPUs (Intel Xeon)."]}